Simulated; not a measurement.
{"formula": "RaSrTa2O7", "space_group": "Immm", "property": "effective masses", "method": {"name": "r²SCAN without spin–orbit coupling or phonons, as the bare bands' conductivity masses, averaged over each edge's carriers at 300 K", "program": "The DFT code and BoltzTraP2 26.3.1", "known_error": "In our tests against HSE06 with spin–orbit coupling, r²SCAN's mean masses were 8% off for the electrons of 12 semiconductors and 13% off for the holes of nine, which were mostly too light."}, "notes": ["A carrier's mass is the harmonic mean over directions.", "The distance to the next band is the least at one k-point, among the states within 0.1 eV of the edge.", "Spin–orbit coupling on its heavy atoms can change the masses markedly.", "Values are capped at 50 mₑ. A heavier mass is only rough, and the interpolation's noise can make it far too light.", "Coordinates of k are in the reciprocal axes of the conventional cell.", "The remaining notes are on the crystal's structure and ground state.", "Nearly all the compounds of Ra from which the hull is built are copies of like elements' compounds, so a missing competing phase is likelier than usual.", "The gap in r²SCAN is typically 20 to 30% too narrow, by our tests."], "caution": "Some of these results are doubtful; see the notes after them.", "structure": {"cell": {"a": 3.999, "b": 7.877, "c": 20.701}, "sites": [["Ra", "4i", 0, 0, 0.2364], ["Sr", "2a", 0, 0, 0], ["Sr", "2d", 0.5, 0, 0.5], ["Ta", "8l", 0, 0.2513, 0.3995], ["O", "4h", 0, 0.2159, 0.5], ["O", "4i", 0, 0, 0.3924], ["O", "4j", 0.5, 0, 0.0791], ["O", "8l", 0, 0.2464, 0.0905], ["O", "8l", 0, 0.2913, 0.3108]], "relaxed_in": "r²SCAN", "starting_structure": "a guess, made by putting other elements into another crystal's structure, with its cell estimated from like compounds, by learned potentials and a fit to DFT's volumes"}, "values": {"electron_mass_mₑ": 0.5, "electron_masses_by_direction_mₑ": {"along b": 0.33, "along a": 0.34, "along c": "over 50"}, "electron_density_of_states_mass_mₑ": 1.2, "effective_density_of_conduction_states_at_300_K_per_cm3": 3.5e+19, "conduction_bottom_at": "Γ", "distance_to_the_next_conduction_band_eV": 0.1, "hole_mass_mₑ": 2.6, "hole_masses_by_direction_mₑ": {"along a": 0.92, "along b": 13, "along c": "over 50"}, "hole_density_of_states_mass_mₑ": 5.2, "effective_density_of_valence_states_at_300_K_per_cm3": 3e+20, "valence_top_at": "zone-boundary point k = (0.5, 0, 0.5)", "distance_to_the_next_valence_band_eV": 0.01}, "ground_state": {"method": "r²SCAN", "program": "dft", "energy_above_hull_meV_per_atom": 0, "magnetic_order": "none"}, "notes_on_the_results": {"notes": ["Electrons, whose edge lies at Γ: 0.33 mₑ along b, 0.34 along a and over 79000 along c, with a harmonic mean of 0.50. Their density-of-states mass, with all bands and valleys, is 1.24 mₑ. At the edge's own wavevector, the next band lies 0.11 eV higher. Among the states within 0.1 eV of the edge, that vertical distance falls to about 0.10 eV.", "Holes, whose edge lies at the zone-boundary point k = (0.5, 0, 0.5): 0.92 mₑ along a, 12.9 along b and 280 along c, with a harmonic mean of 2.56. Their density-of-states mass, with all bands and valleys, is 5.24 mₑ. At the edge's own wavevector, the next band lies 0.14 eV lower. Among the states within 0.1 eV of the edge, that vertical distance falls to about 0.01 eV.", "HSE06 puts the conduction bottom at zone-boundary point k = (0, 0, 1), so the electrons' masses may differ from these."]}, "run_times": {"this_property": ["r²SCAN single point with band energies, 6 runs (22 atoms, 36 k-points): from 6 s (bands at 41 k-points) to 78 s (bands at 320 k-points) on 16 vCPUs, summing to 3.6 min.", "r²SCAN single point with band energies (22 atoms, 36 k-points, bands at 2 k-points): 31 s on 4 vCPUs (Intel Xeon).", "BoltzTraP2, band interpolation and Boltzmann transport (22 atoms, 7 bands, 454 irreducible k-points): 16 s on 4 vCPUs (AMD EPYC).", "Together these used 61 vCPU-minutes."]}}